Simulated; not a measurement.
{"formula": "Ca4Au9Al13", "space_group": "P-6m2", "property": "Bader charges", "method": {"name": "r²SCAN, with Bader's analysis of the density", "program": "our DFT code", "known_error": "In our tests on over 100 crystals, our DFT code's and VASP's mean charges of an element differed by 0.01 e in the median, and by about 0.3 e at most, in perchlorates, where our DFT code's match a calculation with all the electrons."}, "notes": ["Sites are numbered by element in the order of the structure's list, and are given only where an element's atoms differ by 0.05 e or more.", "A Bader charge is not an oxidation state: in a salt it's usually smaller, and in an alloy it also counts how the atoms share the space.", "Our own script averages the atoms' charges, and gives any maximum of the density on a bond between two like atoms of a non-metal or metalloid to those atoms.", "Electrons between the atoms, as in an electride, count as an atom's unless the density has a maximum there.", "The values leave out spin–orbit coupling."], "values": {"mean_charges_e": {"Ca": 1.43, "Au": -2.99, "Al": 1.63}, "charges_of_unlike_sites_e": {"Au1": -3.13, "Au2": -2.41, "Au3": -3.44, "Al1": 1.4, "Al2": 1.66, "Al3": 1.58, "Al4": 1.68}, "mean_basin_volumes_Å3": {"Ca": 14.1, "Au": 35.5, "Al": 9.2}}, "structure": {"cell": {"a": 11.701, "c": 4.181}, "sites": [["Ca", "1a", 0, 0, 0], ["Ca", "3k", 0.4616, 0.5384, 0.5], ["Au", "3j", 0.2106, 0.7894, 0], ["Au", "3j", 0.5794, 0.4206, 0], ["Au", "3k", 0.8777, 0.1223, 0.5], ["Al", "1c", "1/3", "2/3", 0], ["Al", "3k", 0.1347, 0.8653, 0.5], ["Al", "3k", 0.7498, 0.2502, 0.5], ["Al", "6l", 0.3215, 0.0413, 0]], "relaxed_in": "r²SCAN", "starting_structure": "a guess, made by putting other elements into another crystal's structure, and relaxing or resizing it with learned potentials"}, "ground_state": {"method": "r²SCAN", "program": "our DFT code", "energy_above_hull_meV_per_atom": 0, "magnetic_order": "none"}, "run_times": {"this_property": ["Our DFT code, r²SCAN single point with Bader charges (26 atoms, 300 k-points): 19 s on 16 vCPUs (AMD EPYC)."]}}